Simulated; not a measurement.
{"series": "Paramagnetic pairs with Ga on a site of Ge in rutile GeO₂, at the charge -1", "what_changes": "its partner (a small v is a vacancy)", "about": "These values are gathered from the members' own records, and the series may have further members that aren't given here. A pair of members is compared in the methods that have both. The methods disagree on it if two put it in opposite orders, each by more than any stated margin, and it's otherwise too close to tell if one is within that margin. Signs are counted likewise. A percentage is null where the mean size is within the margin. Agreement between methods doesn't show that they're right.", "quantities": [{"quantity": "the principal hyperfine coupling of ⁷³Ge, for the shell and along the axis where it's largest in HSE06, in MHz", "methods_and_checks": ["These are calculated by DFT in VASP, in HSE06, a dielectric-dependent PBE0, r²SCAN and PBEsol, all at HSE06's static structure, with no spin–orbit coupling. Even in the hybrids, a small isotropic part can be off by tens of per cent or more for that reason, as each record's tests on radicals show. Each cell has one k-point. For the same spin density a coupling goes as 1/S. Against measured couplings, HSE06's median error in size was 7% for nuclei other than transition-metal guests' own, which passed our check, and 39% for those, which missed it: d³ and d⁵ ions were too small, and the d⁷ and d⁸ ions of Co, Ni and Cu too large."], "members": [{"member": "Al_Ge, S = 1/2", "HSE06": 9.09, "DD-PBE0": 8.96, "r²SCAN": 9.39, "PBEsol": 8.07}, {"member": "Ga_Ge, S = 1/2", "HSE06": 9.72, "DD-PBE0": 9.6, "r²SCAN": 9.73, "PBEsol": 8.05}], "agreement": {"margin": 1.0, "all methods": {"on_each_member's_sign": {"agree": 2, "disagree": 0}, "on_each_pair's_order": {"agree": 0, "disagree": 0, "too_close_to_tell": 1}}, "DD-PBE0 against HSE06": {"on_each_member's_sign": {"agree": 2, "disagree": 0}, "on_each_pair's_order": {"agree": 0, "disagree": 0, "too_close_to_tell": 1}, "mean_difference": -0.125, "mean_absolute_difference_as_percent_of_the_mean_size": 1.3, "mean_absolute_difference_in_changes_between_members_as_percent_of_their_mean_size": null}, "r²SCAN against HSE06": {"on_each_member's_sign": {"agree": 2, "disagree": 0}, "on_each_pair's_order": {"agree": 0, "disagree": 0, "too_close_to_tell": 1}, "mean_difference": 0.155, "mean_absolute_difference_as_percent_of_the_mean_size": 1.6, "mean_absolute_difference_in_changes_between_members_as_percent_of_their_mean_size": null}, "PBEsol against HSE06": {"on_each_member's_sign": {"agree": 2, "disagree": 0}, "on_each_pair's_order": {"agree": 0, "disagree": 0, "too_close_to_tell": 1}, "mean_difference": -1.34, "mean_absolute_difference_as_percent_of_the_mean_size": 14.3, "mean_absolute_difference_in_changes_between_members_as_percent_of_their_mean_size": null}}}, {"quantity": "the principal hyperfine coupling of ¹⁷O, for the shell and along the axis where it's largest in HSE06, in MHz", "methods_and_checks": ["These are calculated by DFT in VASP, in HSE06, a dielectric-dependent PBE0, r²SCAN and PBEsol, all at HSE06's static structure, with no spin–orbit coupling. Even in the hybrids, a small isotropic part can be off by tens of per cent or more for that reason, as each record's tests on radicals show. Each cell has one k-point. For the same spin density a coupling goes as 1/S. Against measured couplings, HSE06's median error in size was 7% for nuclei other than transition-metal guests' own, which passed our check, and 39% for those, which missed it: d³ and d⁵ ions were too small, and the d⁷ and d⁸ ions of Co, Ni and Cu too large."], "members": [{"member": "Al_Ge, S = 1/2", "HSE06": -305.0, "DD-PBE0": -305.0, "r²SCAN": -249.0, "PBEsol": -139.0}, {"member": "Ga_Ge, S = 1/2", "HSE06": -307.0, "DD-PBE0": -308.0, "r²SCAN": -238.0, "PBEsol": -131.0}], "agreement": {"margin": 1.0, "all methods": {"on_each_member's_sign": {"agree": 2, "disagree": 0}, "on_each_pair's_order": {"agree": 0, "disagree": 1}}, "DD-PBE0 against HSE06": {"on_each_member's_sign": {"agree": 2, "disagree": 0}, "on_each_pair's_order": {"agree": 1, "disagree": 0}, "mean_difference": -0.5, "mean_absolute_difference_as_percent_of_the_mean_size": 0.2, "mean_absolute_difference_in_changes_between_members_as_percent_of_their_mean_size": 50.0}, "r²SCAN against HSE06": {"on_each_member's_sign": {"agree": 2, "disagree": 0}, "on_each_pair's_order": {"agree": 0, "disagree": 1}, "mean_difference": 62.5, "mean_absolute_difference_as_percent_of_the_mean_size": 20.4, "mean_absolute_difference_in_changes_between_members_as_percent_of_their_mean_size": 650.0}, "PBEsol against HSE06": {"on_each_member's_sign": {"agree": 2, "disagree": 0}, "on_each_pair's_order": {"agree": 0, "disagree": 1}, "mean_difference": 171.0, "mean_absolute_difference_as_percent_of_the_mean_size": 55.9, "mean_absolute_difference_in_changes_between_members_as_percent_of_their_mean_size": 500.0}}}]}